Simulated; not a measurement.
{"material": "P6₃/mmc BN(0001) on F-43m TiPtSn(110)", "family": "junctions of semiconductors and insulators", "design": {"substrate": "TiPtSn", "film": "BN", "fit": 1}, "method": "One abrupt interface between two stoichiometric slabs in vacuum, at 0 K, with the film strained to the substrate. Indices are on the axes of each space group's standard setting. Each crystal was relaxed beforehand in r²SCAN+rVV10 in VASP. The learned potential PET-MAD ranked its faces and endings, and with D3 chose the arrangement, and but for magnetic metals and some other magnets set the film's thinning and inner displacements and each slab's far face, which DFT holds as they are. r²SCAN+rVV10 in our DFT code (PAW, 480 eV, dipole correction) relaxed up to 6 Å on each side of the interface, and the same atoms of each slab alone, for up to three pairs of endings. The values are those of the pair with the highest work of separation less the cost of its two cuts, which is the potential's less what the bare slabs gain in DFT. Band edges are those of the unstrained bulk crystals in HSE06, plus any spin–orbit shift from r²SCAN in VASP, lined up by the atoms' potentials in each slab's middle, and followed to the interface along any field there.", "check_against_measurements": {"summary": "The valence offsets were compared with published measurements on 103 pairs, whatever face was measured, and the conduction offsets on 40, many of them derived from measured gaps. They were 0.91 and 0.93 eV off (root mean square). Half of the valence offsets were within 0.38 eV, but 19 missed by over 1 eV, and the worst by 3.9 eV. Sorted afterwards, those with a face that is said to be made neutral by a partly filled plane, or with a warning of a field, did no better than predicting no change, and those with a gap of over 6 eV were about 1.2 eV off. The work and the dipole are unchecked. About a fifth of the library was added after this comparison: most of its magnets, ordered alloys and semimetals, every crystal of over 24 atoms, and those with Pr, Nd or a noble gas.", "properties": {"valence offset": {"bar": "missed, with a mean error in a change of 0.92 eV, against a bar of 0.35 and 1.76 for predicting no change", "least_change_taken_as_resolved": "0.95 eV"}, "conduction offset": {"bar": "missed, with a mean error in a change of 0.70 eV, against a bar of 0.35 and 1.42 for predicting no change", "least_change_taken_as_resolved": "0.95 eV"}}}, "known_limit": "Our DFT code often warns that a k-mesh, which is shifted off Γ, lacks the crystal's symmetry. For 107 bulk crystals with that warning, the HSE06 gaps were within 0.1 eV of VASP's. Its effect on the slabs is untested.", "warnings": ["Nothing tests how far the two crystals would react in time, or whether this interface could be grown. Other faces, endings or oxygen contents can give very different values."], "caution": "Some of these results are doubtful; see the notes after them.", "substrate": {"formula": "TiPtSn", "space_group": "F-43m", "lattice_lengths_A": [6.178, 6.178, 6.178], "face": "(110)", "cells_in_the_ending": 1, "outer_planes_before_relaxing": "TiPtSn, TiPtSn at 2.2 Å", "on_the_relaxed_bare_face": "each element's outermost atom lies at a depth of 0.0 Å for Sn, 0.4 Å for Ti and 0.4 Å for Pt", "hse06_gap_eV": 1.21, "r2scan_rvv10_gap_without_spin_orbit_coupling_eV": 0.99, "spin_orbit_coupling_included": true, "bare_ionisation_energy_eV": 4.86, "bare_electron_affinity_eV": 3.65}, "film": {"formula": "BN", "space_group": "P6_3/mmc", "lattice_lengths_A": [2.502, 2.502, 6.471], "face": "(0001)", "cells_in_the_ending": 1, "outer_planes_before_relaxing": "BN, BN at 3.2 Å", "on_the_relaxed_bare_face": "each element's outermost atom lies at a depth of 0.0 Å for B and 0.0 Å for N", "note": "The lattice lengths are the unstrained crystal's, and the bare levels the strained film's.", "hse06_gap_eV": 5.52, "r2scan_rvv10_gap_without_spin_orbit_coupling_eV": 4.72, "spin_orbit_coupling_included": false, "bare_ionisation_energy_eV": 6.58, "bare_electron_affinity_eV": 1.06}, "fit": "10 cells of BN(0001) on 2 of TiPtSn(110), with [1-100] along [1-10], in 54.0 Å² and 186 atoms; the film is strained by +0.8% and −1.2% in the plane and +0.4% along its normal", "values": {"valence_offset_eV": -2.71, "conduction_offset_eV": 1.6, "work_of_separation_J_per_m2": 0.38, "shortest_distance_across_A": 2.75, "interface_dipole_eV": -0.99, "alignment": "straddling (type I), with the lower conduction edge in TiPtSn and the higher valence edge in TiPtSn"}, "standard_errors": {}, "definitions": {"valence_offset_eV": "The film's valence edge less the substrate's.", "conduction_offset_eV": "The film's conduction edge less the substrate's.", "work_of_separation_J_per_m2": "The energy to part the interface into two relaxed slabs, with the film still strained.", "shortest_distance_across_A": "The shortest distance between an atom of the substrate and one of the film.", "interface_dipole_eV": "How far joining raises the film's levels against the substrate's, from where a common vacuum level puts them."}, "search": ["the learned potential PET-MAD, with D3's dispersion, relaxed 32 placings, and has a work of separation of 0.39 J/m² for this one", "TiPtSn ends, before relaxing and in one cell of its face, in TiPtSn, TiPtSn at 2.2 Å", "BN ends, before relaxing and in one cell of its face, in BN, BN at 3.2 Å"], "other_endings": [], "bonding": "shortest distance across 2.75 Å (N–Ti, the film's atom first); contacts within 1.17 times their covalent radii and 0.7 Å of both atoms' shortest: none", "structure": {"cell_A": [[4.369, 0.0, 0.0], [0.0, 12.357, 0.0], [0.0, 0.0, 56.0]], "symbols": "Ti Pt Sn Ti Pt Sn Ti Pt Sn Ti Pt Sn Ti Pt Sn Ti Pt Sn Ti Pt Sn Ti Pt Sn Ti Pt Sn Ti Pt Sn Ti Pt Sn Ti Pt Sn Ti Pt Sn Ti Pt Sn Ti Pt Sn Ti Pt Sn Ti Pt Sn Ti Pt Sn Ti Pt Sn Ti Pt Sn Ti Pt Sn Ti Pt Sn B N B N B N B N B N B N B N B N B N B N B N B N B N B N B N B N B N B N B N B N B N B N B N B N B N B N B N B N B N B N B N B N B N B N B N B N B N B N B N B N B N B N B N B N B N B N B N B N B N B N B N B N B N B N B N B N B N B N B N B N", "substrate_atoms": 66, "positions_from_the_learned_potential_A": [[0.0, 12.21, 7.38], [2.19, 4.55, 7.39], [0.0, 2.91, 7.03], [2.19, 3.08, 9.38], [4.37, 1.53, 9.42], [2.18, 0.02, 9.46], [0.0, 12.36, 11.62], [2.18, 4.63, 11.6], [4.37, 3.09, 11.6], [2.18, 3.09, 13.78], [4.37, 1.54, 13.78], [2.18, 0.0, 13.78], [0.0, 6.18, 15.96], [2.18, 4.63, 15.96], [0.0, 3.09, 15.96], [2.18, 3.09, 18.15], [0.0, 1.54, 18.15], [2.18, 0.0, 18.15], [0.0, 0.0, 20.33], [2.18, 4.63, 20.33], [0.0, 3.09, 20.33], [2.18, 3.09, 22.51], [0.0, 1.54, 22.51], [2.18, 0.0, 22.51], [0.0, 0.01, 24.7], [2.18, 4.61, 24.69], [4.37, 3.07, 24.71], [2.18, 3.11, 26.92], [4.37, 1.51, 26.89], [2.19, 0.04, 26.87], [0.01, 12.25, 29.1], [2.18, 4.68, 28.87], [4.37, 3.04, 29.12], [0.0, 6.03, 7.38], [2.19, 10.73, 7.39], [0.0, 9.09, 7.03], [2.19, 9.26, 9.38], [4.37, 7.71, 9.42], [2.18, 6.2, 9.46], [0.0, 6.18, 11.62], [2.18, 10.81, 11.6], [4.37, 9.26, 11.6], [2.18, 9.27, 13.78], [4.37, 7.72, 13.78], [2.18, 6.18, 13.78], [0.0, 12.36, 15.96], [2.18, 10.81, 15.96], [0.0, 9.27, 15.96], [2.18, 9.27, 18.15], [0.0, 7.72, 18.15], [2.18, 6.18, 18.15], [0.0, 6.18, 20.33], [2.18, 10.81, 20.33], [0.0, 9.27, 20.33], [2.18, 9.27, 22.51], [0.0, 7.72, 22.51], [2.18, 6.18, 22.51], [4.37, 6.17, 24.64], [2.18, 10.84, 24.71], [4.37, 9.31, 24.66], [2.18, 9.3, 26.89], [4.36, 7.73, 26.77], [2.18, 6.25, 26.76], [4.36, 6.12, 28.84], [2.19, 10.78, 28.95], [0.01, 9.08, 29.16], [0.0, 0.02, 48.97], [3.64, 1.25, 48.97], [3.64, 1.24, 45.63], [0.01, 0.01, 45.63], [4.37, 0.02, 42.28], [3.63, 1.26, 42.28], [3.64, 1.26, 39.03], [0.0, 0.02, 39.03], [0.0, 0.01, 35.61], [3.64, 1.25, 35.62], [3.65, 1.22, 31.95], [0.02, 12.32, 31.67], [0.0, 2.49, 48.97], [3.64, 3.73, 48.97], [3.64, 3.71, 45.63], [0.01, 2.48, 45.63], [4.37, 2.49, 42.28], [3.63, 3.73, 42.28], [3.64, 3.73, 39.03], [0.0, 2.49, 39.03], [0.0, 2.48, 35.67], [3.64, 3.71, 35.72], [3.65, 3.66, 32.42], [0.02, 2.42, 32.28], [2.19, 1.25, 48.97], [1.45, 2.49, 48.97], [1.46, 2.48, 45.63], [2.19, 1.24, 45.63], [2.18, 1.26, 42.28], [1.45, 2.49, 42.28], [1.45, 2.49, 39.03], [2.19, 1.26, 39.03], [2.19, 1.25, 35.63], [1.45, 2.48, 35.67], [1.47, 2.43, 32.23], [2.2, 1.21, 31.97], [0.0, 4.96, 48.97], [3.64, 6.2, 48.97], [3.64, 6.19, 45.63], [0.01, 4.95, 45.63], [4.37, 4.97, 42.28], [3.63, 6.2, 42.28], [3.64, 6.2, 39.03], [0.0, 4.97, 39.03], [0.0, 4.95, 35.75], [3.64, 6.19, 35.77], [3.65, 6.14, 32.55], [0.02, 4.9, 32.51], [2.19, 3.73, 48.97], [1.45, 4.96, 48.97], [1.46, 4.95, 45.63], [2.19, 3.71, 45.63], [2.18, 3.73, 42.28], [1.45, 4.97, 42.28], [1.45, 4.97, 39.03], [2.19, 3.73, 39.03], [2.18, 3.71, 35.72], [1.45, 4.95, 35.75], [1.47, 4.9, 32.51], [2.2, 3.66, 32.43], [0.0, 7.43, 48.97], [3.64, 8.67, 48.97], [3.64, 8.66, 45.63], [0.01, 7.42, 45.63], [4.37, 7.44, 42.28], [3.63, 8.67, 42.28], [3.64, 8.67, 39.03], [0.0, 7.44, 39.03], [0.0, 7.42, 35.75], [3.64, 8.66, 35.72], [3.65, 8.63, 32.43], [0.01, 7.39, 32.53], [2.19, 6.2, 48.97], [1.45, 7.43, 48.97], [1.46, 7.42, 45.63], [2.19, 6.19, 45.63], [2.18, 6.2, 42.28], [1.45, 7.44, 42.28], [1.45, 7.44, 39.03], [2.19, 6.2, 39.03], [2.18, 6.19, 35.76], [1.45, 7.42, 35.75], [1.47, 7.39, 32.52], [2.2, 6.14, 32.56], [0.0, 9.9, 48.97], [3.64, 11.14, 48.97], [3.64, 11.13, 45.63], [0.01, 9.89, 45.63], [4.37, 9.91, 42.28], [3.63, 11.14, 42.28], [3.64, 11.14, 39.03], [0.0, 9.91, 39.03], [0.0, 9.89, 35.67], [3.64, 11.13, 35.62], [3.65, 11.08, 31.99], [0.02, 9.88, 32.3], [2.19, 8.67, 48.97], [1.45, 9.9, 48.97], [1.46, 9.89, 45.63], [2.19, 8.66, 45.63], [2.18, 8.67, 42.28], [1.45, 9.91, 42.28], [1.45, 9.91, 39.03], [2.19, 8.67, 39.03], [2.18, 8.66, 35.72], [1.45, 9.89, 35.67], [1.47, 9.86, 32.27], [2.2, 8.63, 32.43], [2.19, 11.14, 48.97], [1.45, 0.02, 48.97], [1.46, 0.01, 45.63], [2.19, 11.13, 45.63], [2.18, 11.14, 42.28], [1.45, 0.02, 42.28], [1.45, 0.02, 39.03], [2.19, 11.14, 39.03], [2.19, 11.13, 35.62], [1.45, 0.01, 35.59], [1.48, 12.32, 31.86], [2.2, 11.09, 32.06]], "relaxed_positions_A": [[0.0, 12.21, 7.38], [2.19, 4.55, 7.39], [0.0, 2.91, 7.03], [2.19, 3.08, 9.38], [4.37, 1.53, 9.42], [2.18, 0.02, 9.46], [0.0, 12.36, 11.62], [2.18, 4.63, 11.6], [4.37, 3.09, 11.6], [2.18, 3.09, 13.78], [4.37, 1.54, 13.78], [2.18, 0.0, 13.78], [0.0, 6.18, 15.96], [2.18, 4.63, 15.96], [0.0, 3.09, 15.96], [2.18, 3.09, 18.15], [0.0, 1.54, 18.15], [2.18, 0.0, 18.15], [0.0, 0.0, 20.33], [2.18, 4.63, 20.33], [0.0, 3.09, 20.33], [2.18, 3.09, 22.51], [0.0, 1.54, 22.51], [2.18, 0.0, 22.51], [-0.0, -0.01, 24.7], [2.18, 4.62, 24.68], [4.37, 3.07, 24.71], [2.18, 3.08, 26.91], [4.36, 1.49, 26.88], [2.18, 0.01, 26.88], [-0.01, 12.3, 29.05], [2.17, 4.64, 28.88], [4.35, 2.99, 29.14], [0.0, 6.03, 7.38], [2.19, 10.73, 7.39], [0.0, 9.09, 7.03], [2.19, 9.26, 9.38], [4.37, 7.71, 9.42], [2.18, 6.2, 9.46], [0.0, 6.18, 11.62], [2.18, 10.81, 11.6], [4.37, 9.26, 11.6], [2.18, 9.27, 13.78], [4.37, 7.72, 13.78], [2.18, 6.18, 13.78], [0.0, 12.36, 15.96], [2.18, 10.81, 15.96], [0.0, 9.27, 15.96], [2.18, 9.27, 18.15], [0.0, 7.72, 18.15], [2.18, 6.18, 18.15], [0.0, 6.18, 20.33], [2.18, 10.81, 20.33], [0.0, 9.27, 20.33], [2.18, 9.27, 22.51], [0.0, 7.72, 22.51], [2.18, 6.18, 22.51], [4.37, 6.16, 24.67], [2.18, 10.82, 24.7], [4.37, 9.28, 24.69], [2.18, 9.28, 26.92], [4.36, 7.7, 26.83], [2.18, 6.22, 26.8], [4.36, 6.12, 28.89], [2.18, 10.78, 28.97], [-0.01, 9.08, 29.17], [0.02, 0.0, 48.9], [3.65, 1.24, 48.9], [3.66, 1.23, 45.56], [0.03, -0.01, 45.56], [4.39, 0.01, 42.21], [3.65, 1.24, 42.21], [3.66, 1.24, 38.96], [0.02, 0.01, 38.96], [-0.01, 0.0, 35.58], [3.63, 1.24, 35.6], [3.67, 1.24, 32.04], [0.03, 12.34, 31.79], [0.02, 2.47, 48.9], [3.65, 3.71, 48.9], [3.66, 3.7, 45.56], [0.03, 2.46, 45.56], [4.39, 2.48, 42.21], [3.65, 3.71, 42.21], [3.66, 3.71, 38.96], [0.02, 2.48, 38.96], [-0.01, 2.47, 35.65], [3.63, 3.71, 35.7], [3.67, 3.68, 32.47], [0.04, 2.43, 32.36], [2.2, 1.24, 48.9], [1.47, 2.47, 48.9], [1.48, 2.46, 45.56], [2.21, 1.23, 45.56], [2.2, 1.24, 42.21], [1.47, 2.48, 42.21], [1.47, 2.48, 38.96], [2.21, 1.24, 38.96], [2.18, 1.24, 35.6], [1.44, 2.47, 35.65], [1.49, 2.45, 32.3], [2.22, 1.22, 32.06], [0.02, 4.94, 48.9], [3.65, 6.18, 48.9], [3.66, 6.17, 45.56], [0.03, 4.93, 45.56], [4.39, 4.95, 42.21], [3.65, 6.18, 42.21], [3.66, 6.18, 38.96], [0.02, 4.95, 38.96], [-0.01, 4.94, 35.74], [3.63, 6.18, 35.75], [3.67, 6.16, 32.58], [0.04, 4.92, 32.55], [2.2, 3.71, 48.9], [1.47, 4.94, 48.9], [1.48, 4.93, 45.56], [2.21, 3.7, 45.56], [2.2, 3.71, 42.21], [1.47, 4.95, 42.21], [1.47, 4.95, 38.96], [2.21, 3.71, 38.96], [2.18, 3.71, 35.7], [1.44, 4.94, 35.74], [1.49, 4.92, 32.54], [2.22, 3.68, 32.48], [0.02, 7.42, 48.9], [3.65, 8.65, 48.9], [3.66, 8.64, 45.56], [0.03, 7.4, 45.56], [4.39, 7.42, 42.21], [3.65, 8.66, 42.21], [3.66, 8.66, 38.96], [0.02, 7.42, 38.96], [-0.01, 7.42, 35.73], [3.63, 8.65, 35.7], [3.67, 8.64, 32.46], [0.03, 7.4, 32.58], [2.2, 6.18, 48.9], [1.47, 7.42, 48.9], [1.48, 7.4, 45.56], [2.21, 6.17, 45.56], [2.2, 6.18, 42.21], [1.47, 7.42, 42.21], [1.47, 7.42, 38.96], [2.21, 6.18, 38.96], [2.18, 6.18, 35.75], [1.45, 7.42, 35.74], [1.49, 7.41, 32.55], [2.22, 6.16, 32.57], [0.02, 9.89, 48.9], [3.65, 11.12, 48.9], [3.66, 11.11, 45.56], [0.03, 9.88, 45.56], [4.39, 9.89, 42.21], [3.65, 11.13, 42.21], [3.66, 11.13, 38.96], [0.02, 9.89, 38.96], [-0.01, 9.89, 35.64], [3.63, 11.12, 35.59], [3.67, 11.09, 32.04], [0.04, 9.89, 32.33], [2.2, 8.65, 48.9], [1.47, 9.89, 48.9], [1.48, 9.88, 45.56], [2.21, 8.64, 45.56], [2.2, 8.66, 42.21], [1.47, 9.89, 42.21], [1.47, 9.89, 38.96], [2.21, 8.65, 38.96], [2.18, 8.65, 35.69], [1.44, 9.89, 35.64], [1.49, 9.87, 32.27], [2.22, 8.65, 32.47], [2.2, 11.12, 48.9], [1.47, 0.0, 48.9], [1.48, -0.01, 45.56], [2.21, 11.11, 45.56], [2.2, 11.13, 42.21], [1.47, 0.01, 42.21], [1.47, 0.01, 38.96], [2.21, 11.13, 38.96], [2.18, 11.12, 35.6], [1.44, 0.0, 35.57], [1.5, 12.34, 31.94], [2.22, 11.1, 32.05]], "largest_force_eV_per_A": 0.044}, "notes_on_the_results": {"warnings": ["Alone, the slab of TiPtSn has states deep in its gap, as a face that isn't fully reconstructed does. Its bare levels, the dipole and the work may therefore be far from a real surface's, and so may the line-up where the crystals hardly bond."]}, "run_times": ["structure search with the learned potential PET-MAD and D3 (186 atoms): 535 s on 16 vCPUs (Intel Xeon).", "r²SCAN+rVV10 potentials and edges of a bulk crystal in our DFT code, 2 runs (3 to 4 atoms): 3 to 5 s each on 16 vCPUs (AMD EPYC).", "HSE06 band edges of a bulk crystal in our DFT code, 2 runs (3 to 4 atoms): 4 to 8 s each on 16 vCPUs (AMD EPYC).", "r²SCAN+rVV10 relaxation of a slab in our DFT code, 3 runs (66 to 186 atoms): 69 to 577 s each on 16 vCPUs (AMD EPYC, Intel Xeon).", "r²SCAN+rVV10 single point of a slab in our DFT code, 3 runs (66 to 186 atoms): 38 to 285 s each on 16 vCPUs (AMD EPYC, Intel Xeon)."]}